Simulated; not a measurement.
{"formula": "Y6PTe5", "space_group": "C2/m", "property": "plasma frequency and Fermi velocity", "method": {"name": "r²SCAN+rVV10", "program": "The DFT code and BoltzTraP2 26.3.1", "known_error": "In our tests on 28 metals, its plasma frequencies missed the measured ones by 13% in the median and were mostly too high, most of all in the magnets Fe and FeSn, at 1.7 and 2.6 times the measured."}, "notes": ["BoltzTraP2 interpolated the bands from 464 irreducible k-points. The sums over the Fermi surface are at 300 K, without spin–orbit coupling. The plasma frequency is Drude's, unscreened. All electrons are taken to have one mean free path λ, which isn't calculated. Correlations that make electrons heavier are left out."], "structure": {"cell": {"a": 7.452, "b": 12.901, "c": 7.423, "beta": 109.39}, "sites": [["Y", "4i", 0.218, 0, 0.7676], ["Y", "8j", 0.2225, 0.1487, 0.2248], ["P", "2a", 0, 0, 0], ["Te", "2d", 0, 0.5, 0.5], ["Te", "4g", 0, 0.3354, 0], ["Te", "4h", 0, 0.1766, 0.5]], "relaxed_in": "r²SCAN+rVV10", "starting_structure": "a guess, made by putting other elements into another crystal's structure, and relaxing or resizing it with learned potentials"}, "values": {"plasma_frequency_eV": 2.33, "rms_fermi_velocity_1e5_m_per_s": 3.43, "resistivity_times_mean_free_path_1e-16_ohm_m2": 33.0, "lowest_plasma_frequency_eV": 2.13, "highest_plasma_frequency_eV": 2.62, "resistivity_times_mean_free_path_along_best_axis_1e-16_ohm_m2": 26.9, "resistivity_times_mean_free_path_along_worst_axis_1e-16_ohm_m2": 38.5}, "ground_state": {"method": "r²SCAN+rVV10", "program": "dft", "energy_above_hull_meV_per_atom": 0, "magnetic_order": "none"}, "notes_on_the_results": {"notes": ["The plasma frequency is 2.62 eV at 18° from the normal to the bc plane, 2.21 along b and 2.13 at 18° from c, with a root mean square of 2.33. On their own k-mesh, these sums have 0.50 states per eV and atom at the Fermi level.", "The resistivity times λ is 26.9 × 10⁻¹⁶ Ω m² at 14° from the normal to the bc plane, 36.1 along b and 38.5 at 14° from c, with a harmonic mean of 33.0."]}, "run_times": {"this_property": ["r²SCAN+rVV10 single point with band energies, 5 runs (12 atoms, 135 k-points): from 12 s (bands at 77 k-points) to 30 s (bands at 464 k-points) on 16 vCPUs (AMD EPYC), summing to 1.9 min.", "BoltzTraP2, band interpolation and Boltzmann transport, 3 runs (12 atoms): from 2 s (4 bands, 77 irreducible k-points) to 2 s (5 bands, 464 irreducible k-points) on 4 vCPUs (AMD EPYC), summing to 6 s.", "Together these used 30 vCPU-minutes."]}}